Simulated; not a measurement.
{"formula": "Gd(TeO3)Br", "space_group": "Pnma", "property": "altermagnetism and spin splitting", "method": {"name": "r²SCAN", "program": "dft", "known_error": "Its classing of a given order agreed with a second analysis for all 137 antiferromagnets in our tests, so it is as sure as the calculated order and structure."}, "notes": ["These values belong to the calculated collinear order, which may well not be the real one, and another order would have others.", "The values leave out spin–orbit coupling.", "The remaining notes are on the crystal's structure and ground state.", "The gap in r²SCAN is typically 20 to 30% too narrow, by our tests.", "r²SCAN can choose the wrong magnetic order, or give one to a crystal that really has none."], "caution": "Some of these results are doubtful; see the notes after them.", "values": {"is_altermagnet": false, "largest_spin_moment_within_a_sphere_μB": 6.84, "best_other_order_less_best_altermagnet_meV_per_magnetic_atom": -0.1}, "structure": {"cell": {"a": 7.58, "b": 7.044, "c": 9.425}, "sites": [["Gd", "4c", 0.0987, 0.25, 0.0264], ["Te", "4c", 0.193, 0.25, 0.6318], ["Br", "4c", 0.4463, 0.25, 0.1809], ["O", "4c", 0.2467, 0.25, 0.8237], ["O", "8d", 0.1414, 0.5679, 0.0686]], "relaxed_in": "r²SCAN", "starting_structure": "a guess, made by putting other elements into another crystal's structure, and relaxing or resizing it with learned potentials"}, "ground_state": {"method": "r²SCAN", "program": "dft", "energy_above_hull_meV_per_atom": 0, "magnetic_order": "antiferromagnetic", "kind_of_order_is_decided_in_this_method": false}, "notes_on_the_results": {"notes": ["In the calculated order, spins are opposed in all of the Gd–Gd pairs at 3.86 Å. The real crystal's pattern can be another.", "It isn't an altermagnet, since an inversion takes one spin's atoms to the other's, which makes the two spins' bands the same at every k-point. Of the orders that were searched, the best altermagnet lies within 0.5 meV per Gd of it, which is too close to rank. That compares the best order of each sort on the structure and k-points of the search's rougher runs, and so leaves out what each gains by relaxing.", "The remaining notes are on the crystal's structure and ground state.", "The magnetic order is undecided, since the lowest states are too close to rank with confidence."]}}